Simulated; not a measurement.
{"material": "Fm-3m Ag(100) on P-3m1 La₂O₂S(0001)", "family": "metals on semiconductors and insulators", "design": {"substrate": "La2O2S", "film": "Ag", "fit": 1}, "method": "One abrupt interface between two stoichiometric slabs in vacuum, at 0 K, with the film strained to the substrate. Indices are on the axes of each space group's standard setting. Each crystal was relaxed beforehand in r²SCAN+rVV10 in VASP. The learned potential PET-MAD ranked its faces and endings, and with D3 chose the arrangement, and but for magnetic metals and some other magnets set the film's thinning and inner displacements and each slab's far face, which DFT holds as they are. r²SCAN+rVV10 in our DFT code (PAW, 480 eV, dipole correction) relaxed up to 6 Å on each side of the interface, and the same atoms of each slab alone, for up to three pairs of endings. The values are those of the pair with the highest work of separation less the cost of its two cuts, which is the potential's less what the bare slabs gain in DFT. Band edges are those of the unstrained bulk crystals in HSE06, plus any spin–orbit shift from r²SCAN in VASP, lined up by the atoms' potentials in each slab's middle, and followed to the interface along any field there.", "check_against_measurements": {"summary": "The barriers were compared with published measurements on 249 pairs, whatever face was measured and with a pair's two barriers related by its measured gap, and were 0.45 eV off for electrons and 0.53 for holes (root mean square), with the largest misses on wide gaps. Their differences between two substrates under one metal beat predicting none, though for electrons only narrowly without the gaps of over 5 eV, but those between two metals on one substrate didn't: they were 0.44 eV off against 0.38, though 70% of those measured at 0.2 eV or more had the right sign. The works were compared with those of 62 pairs, mostly from liquid drops on ceramics or glass and then raised by 28% (the median by which the solid metals' calculated surface energies exceed their liquids' measured surface tensions), and were 0.76 J/m² too high on average, most of all on nitrides, SiC and diamond, and their differences were worse than predicting none (1.04 against 0.54 J/m²). The dipole is unchecked. Where two metals' barriers were calculated to differ by 0.65 eV or more, the measured difference was typically a third of that, so a ranking of metals is the calculation's, and may not hold in real contacts. The 25 electron barriers that were calculated at 0.6 eV or less, with 1.5 eV or more for holes, were 0.5 eV too low on average. About a fifth of the library was added after this comparison: most of its magnets, ordered alloys and semimetals, every crystal of over 24 atoms, and those with Pr, Nd or a noble gas. Eleven electron barriers with those metals, seven of them Cr's, were then 0.77 eV off, or 0.43 without Cr on BN, which was 2.2 eV too low. Three more were stopped unfinished.", "properties": {"electron barrier": {"bar": "missed, with an error in a change of substrate of 0.63 eV, against a bar of 0.40 and 1.31 for predicting no change", "least_change_taken_as_resolved": "0.65 eV"}, "hole barrier": {"bar": "missed, with an error in a change of substrate of 0.80 eV, against a bar of 0.40 and 1.71 for predicting no change", "least_change_taken_as_resolved": "0.8 eV"}}, "failed": {"a barrier's change between two metals on one substrate": "an error of 0.44 eV, against a bar of 0.40 and 0.38 for predicting no change", "work of separation": "an error in a change of 1.04 J/m², against a bar of 0.45 and 0.54 for predicting no change"}}, "known_limit": "Against measurements of liquid metals on crystals with a gap, this method's works of separation did worse than predicting no change. They are those of ideal, clean faces, and can be many times the measured ones, above all on diamond, SiC and nitrides.", "warnings": ["Nothing tests how far the two crystals would react in time, or whether this interface could be grown. Other faces, endings or oxygen contents can give very different values."], "substrate": {"formula": "La2O2S", "space_group": "P-3m1", "lattice_lengths_A": [4.042, 4.042, 6.931], "face": "(0001)", "cells_in_the_ending": 1, "outer_planes_before_relaxing": "O, La at 0.6 Å, S at 2.6 Å", "on_the_relaxed_bare_face": "each element's outermost atom lies at a depth of 0.0 Å for O, 0.6 Å for La and 2.5 Å for S", "hse06_gap_eV": 4.08, "r2scan_rvv10_gap_without_spin_orbit_coupling_eV": 3.34, "spin_orbit_coupling_included": true, "bare_ionisation_energy_eV": 5.58, "bare_electron_affinity_eV": 1.5}, "film": {"formula": "Ag", "space_group": "Fm-3m", "lattice_lengths_A": [4.083, 4.083, 4.083], "face": "(100)", "cells_in_the_ending": 1, "outer_planes_before_relaxing": "Ag, Ag at 2.0 Å", "note": "The lattice lengths are the unstrained crystal's, and the bare levels the strained film's.", "bare_work_function_eV": 4.33}, "fit": "5 cells of Ag(100) on 3 of La₂O₂S(0001), with [001] along [11-20], in 42.5 Å² and 75 atoms; the film is strained by +2.9% and −1.0% in the plane and −1.1% along its normal", "values": {"electron_barrier_eV": 1.81, "hole_barrier_eV": 2.27, "work_of_separation_J_per_m2": 0.75, "shortest_distance_across_A": 2.38, "interface_dipole_eV": 1.02}, "standard_errors": {}, "definitions": {"electron_barrier_eV": "The substrate's conduction edge less the Fermi level.", "hole_barrier_eV": "The Fermi level less the substrate's valence edge.", "work_of_separation_J_per_m2": "The energy to part the interface into two relaxed slabs, with the film still strained.", "shortest_distance_across_A": "The shortest distance between an atom of the substrate and one of the film.", "interface_dipole_eV": "How far joining raises the film's levels against the substrate's, from where a common vacuum level puts them."}, "search": ["the learned potential PET-MAD, with D3's dispersion, relaxed 32 placings, and has a work of separation of 0.85 J/m² for this one", "La₂O₂S ends, before relaxing and in one cell of its face, in O, La at 0.6 Å, S at 2.6 Å"], "other_endings": [], "bonding": "shortest distance across 2.38 Å (Ag–O, the film's atom first); contacts within 1.17 times their covalent radii and 0.7 Å of both atoms' shortest: Ag–O 4.7 per nm² at 2.38–2.43 Å, Ag–La 9.4 per nm² at 3.21–3.72 Å", "structure": {"cell_A": [[4.042, 0.0, 0.0], [-2.021, 10.502, 0.0], [0.0, 0.0, 44.8]], "symbols": "O La S La O O La S La O O La S La O O La S La O O La S La O O La S La O O La S La O O La S La O O La S La O Ag Ag Ag Ag Ag Ag Ag Ag Ag Ag Ag Ag Ag Ag Ag Ag Ag Ag Ag Ag Ag Ag Ag Ag Ag Ag Ag Ag Ag Ag", "substrate_atoms": 45, "positions_from_the_learned_potential_A": [[-0.01, 2.33, 6.7], [2.02, 1.16, 7.27], [4.04, 0.0, 9.24], [-0.01, 2.33, 11.19], [2.02, 1.17, 11.83], [-0.0, 2.33, 13.61], [2.02, 1.17, 14.24], [0.0, 0.0, 16.18], [-0.0, 2.33, 18.12], [2.02, 1.17, 18.76], [-0.0, 2.33, 20.54], [2.02, 1.17, 21.16], [4.04, 0.01, 23.1], [-0.0, 2.33, 25.04], [2.02, 1.19, 25.62], [2.02, 5.83, 6.7], [-0.01, 4.66, 7.27], [2.02, 3.5, 9.24], [2.01, 5.83, 11.19], [-0.0, 4.67, 11.83], [2.02, 5.83, 13.61], [-0.0, 4.67, 14.24], [2.02, 3.5, 16.18], [2.02, 5.83, 18.12], [-0.0, 4.67, 18.76], [2.02, 5.83, 20.54], [-0.01, 4.67, 21.17], [2.02, 3.51, 23.11], [2.02, 5.85, 25.08], [0.0, 4.64, 25.62], [-0.01, 9.33, 6.7], [2.02, 8.17, 7.27], [-0.0, 7.0, 9.24], [-0.01, 9.33, 11.19], [2.02, 8.17, 11.83], [-0.0, 9.34, 13.61], [2.02, 8.17, 14.24], [-0.0, 7.0, 16.18], [-0.0, 9.34, 18.12], [2.02, 8.17, 18.76], [-0.0, 9.34, 20.54], [2.02, 8.17, 21.17], [-0.0, 6.99, 23.11], [-0.0, 9.33, 25.05], [2.01, 8.18, 25.56], [-0.01, 1.79, 38.1], [2.02, 1.79, 36.12], [-0.0, 1.79, 34.09], [2.02, 1.79, 32.05], [-0.0, 1.81, 29.92], [2.01, 1.74, 27.92], [-0.01, 5.99, 38.1], [2.02, 5.99, 36.12], [-0.0, 5.99, 34.09], [2.02, 5.96, 32.1], [-0.0, 5.94, 30.15], [2.02, 6.04, 28.26], [2.02, 3.89, 38.1], [-0.0, 3.89, 36.12], [2.02, 3.89, 34.09], [-0.0, 3.85, 32.06], [2.02, 3.81, 29.99], [-0.01, 4.01, 27.96], [-0.01, 10.19, 38.1], [2.02, 10.19, 36.12], [-0.0, 10.19, 34.09], [2.02, 10.23, 32.07], [-0.0, 10.24, 30.04], [2.02, 10.1, 28.05], [2.02, 8.09, 38.1], [-0.0, 8.09, 36.12], [2.02, 8.09, 34.09], [-0.0, 8.11, 32.1], [2.02, 8.13, 30.14], [-0.01, 8.04, 28.16]], "relaxed_positions_A": [[-0.01, 2.33, 6.7], [2.02, 1.16, 7.27], [4.04, 0.0, 9.24], [-0.01, 2.33, 11.19], [2.02, 1.17, 11.83], [0.0, 2.33, 13.61], [2.02, 1.17, 14.24], [0.0, 0.0, 16.18], [0.0, 2.33, 18.12], [2.02, 1.17, 18.76], [0.0, 2.33, 20.54], [2.02, 1.17, 21.17], [4.04, 0.0, 23.11], [-0.0, 2.33, 25.03], [2.02, 1.19, 25.6], [2.02, 5.83, 6.7], [-0.01, 4.66, 7.27], [2.02, 3.5, 9.24], [2.01, 5.83, 11.19], [0.0, 4.67, 11.83], [2.02, 5.83, 13.61], [0.0, 4.67, 14.24], [2.02, 3.5, 16.18], [2.02, 5.83, 18.12], [0.0, 4.67, 18.76], [2.02, 5.83, 20.54], [-0.0, 4.67, 21.18], [2.02, 3.51, 23.11], [2.02, 5.84, 25.08], [-0.0, 4.63, 25.61], [-0.01, 9.33, 6.7], [2.02, 8.17, 7.27], [-0.0, 7.0, 9.24], [-0.01, 9.33, 11.19], [2.02, 8.17, 11.83], [0.0, 9.34, 13.61], [2.02, 8.17, 14.24], [0.0, 7.0, 16.18], [0.0, 9.34, 18.12], [2.02, 8.17, 18.76], [0.0, 9.34, 20.54], [2.02, 8.17, 21.18], [-0.0, 6.99, 23.12], [0.0, 9.33, 25.06], [2.02, 8.18, 25.55], [-0.01, 1.79, 38.1], [2.01, 1.79, 36.12], [-0.0, 1.79, 34.1], [2.02, 1.79, 32.04], [-0.0, 1.81, 29.94], [2.02, 1.74, 27.92], [-0.01, 5.99, 38.1], [2.01, 5.99, 36.12], [-0.0, 5.99, 34.1], [2.02, 5.95, 32.09], [-0.0, 5.96, 30.17], [2.02, 6.04, 28.28], [2.01, 3.89, 38.1], [-0.01, 3.89, 36.12], [2.02, 3.89, 34.1], [-0.01, 3.84, 32.05], [2.02, 3.82, 30.0], [-0.0, 4.01, 27.96], [-0.01, 10.19, 38.1], [2.01, 10.19, 36.12], [-0.0, 10.19, 34.1], [2.02, 10.25, 32.06], [-0.01, 10.23, 30.05], [2.02, 10.11, 28.09], [2.01, 8.09, 38.1], [-0.01, 8.09, 36.12], [2.02, 8.09, 34.1], [-0.0, 8.11, 32.11], [2.02, 8.13, 30.17], [-0.01, 8.05, 28.2]], "largest_force_eV_per_A": 0.072}, "run_times": ["structure search with the learned potential PET-MAD and D3 (75 atoms): 108 s on 16 vCPUs (AMD EPYC).", "r²SCAN+rVV10 potentials and edges of a bulk crystal in our DFT code (5 atoms): 5 s on 16 vCPUs (AMD EPYC).", "HSE06 band edges of a bulk crystal in our DFT code (5 atoms): 8 s on 16 vCPUs (AMD EPYC).", "r²SCAN+rVV10 relaxation of a slab in our DFT code, 3 runs (30 to 75 atoms): 34 to 89 s each on 16 vCPUs (AMD EPYC).", "r²SCAN+rVV10 single point of a slab in our DFT code, 3 runs (30 to 75 atoms): 20 to 190 s each on 16 vCPUs (AMD EPYC)."]}